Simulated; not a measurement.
{"property": "the energy of A steps against B steps, from triangular islands", "crystal": "fcc Cu", "terrace": "(111)", "island_atoms": 10, "series": ["Triangular islands of Cu on Cu(111), by the island's size", "Triangular islands of 10 atoms on their own metals' close-packed faces, by the metal"], "method": "Plane-wave PAW DFT in VASP 6.6.1, in r²SCAN+rVV10, PBEsol and RPBE, with the dataset Cu (made for PBE), a cutoff of 400 eV and 0.3 eV of first-order Methfessel–Paxton smearing, from which the energies are extrapolated to none. In rVV10, b is 11.95. PBEsol relaxed the atoms, keeping their symmetry, until no force passed 0.012 eV/Å, with rough real-space projectors and 4 k-points in the whole zone. Each method's energy is a single point on that structure, stretched to the method's own bulk lattice, on 9 k-points in PBEsol and as dense a mesh in the others. The runs have no spin. There is no spin–orbit, zero-point or thermal term. No reconstruction was tried, though some real faces and edges have one. Each island lies on a 6×6 slab of 4 layers, whose lower half is held (154 atoms in all). The single points have a dipole correction.", "definitions": "Two equilateral islands of 10 Cu atoms, one layer high and on the crystal's own sites, point opposite ways. One has only A steps, with square microfacets, and the other only B steps, with triangular ones. A positive difference favours B steps. It includes the corners' difference and the islands' interaction with their periodic images, so it only approaches that of long steps. The outline is taken as that of a triangle with the island's area, 13.4 atomic lengths, where an atomic length is the distance between the terrace's nearest neighbours.", "known_errors": "It hasn't been checked against measurements. The slab's thickness and the cell's width weren't varied, so their errors are unknown.", "A_island's_energy_minus_the_B_island's_meV": {"r²SCAN+rVV10": 92, "PBEsol": 76, "RPBE": 61}, "that_for_each_atomic_length_of_outline_meV": {"r²SCAN+rVV10": 6.8, "PBEsol": 5.7, "RPBE": 4.6}, "agreement": "The methods agree on its sign, and their range is 40% of their mean.", "change_in_PBEsol's_difference_on_the_relaxation's_coarser_k_mesh_and_projectors": "+9 meV (12%)", "in_PBEsol": {"atomic_length_ang": 2.524, "A island": {"fall_by_relaxation_eV": 0.26, "mean_bond_within_the_island_ang": 2.461, "mean_height_above_the_clean_terrace_ang": 1.96, "work_function_eV": 4.54, "island's_atoms_ang": ["Cu 1.17 0.68 13.55", "Cu -0.06 -1.45 13.60", "Cu -1.30 -3.59 13.60", "Cu -2.52 -5.73 13.55", "Cu -1.29 0.67 13.60", "Cu -2.52 -1.46 13.67", "Cu -3.75 -3.59 13.60", "Cu -3.76 0.67 13.60", "Cu -4.98 -1.45 13.60", "Cu -6.22 0.68 13.55"]}, "B island": {"fall_by_relaxation_eV": 0.25, "mean_bond_within_the_island_ang": 2.466, "mean_height_above_the_clean_terrace_ang": 1.95, "work_function_eV": 4.53, "island's_atoms_ang": ["Cu 1.36 0.78 13.54", "Cu 2.58 2.91 13.59", "Cu 3.81 5.06 13.59", "Cu 5.05 7.18 13.54", "Cu 3.81 0.78 13.59", "Cu 5.05 2.91 13.67", "Cu 6.28 5.06 13.59", "Cu 6.29 0.78 13.59", "Cu 7.52 2.91 13.59", "Cu 8.74 0.78 13.54"]}}, "bulk_lattices_ang": {"r²SCAN+rVV10": {"a": 3.571}, "PBEsol": {"a": 3.57}, "RPBE": {"a": 3.677}}, "run_times": ["r²SCAN+rVV10 fit of a bulk lattice, in VASP (1 atoms): 269 s on 16 vCPUs (AMD EPYC).", "PBEsol fit of a bulk lattice, in VASP (1 atoms): 50 s on 16 vCPUs (AMD EPYC).", "RPBE fit of a bulk lattice, in VASP (1 atoms): 55 s on 16 vCPUs (AMD EPYC).", "PBEsol relaxation of a slab, in VASP (4 atoms): 23 s on 16 vCPUs (Intel Xeon).", "PBEsol relaxation of a slab, in VASP, 2 runs (154 atoms): 2,859 to 2,919 s each on 32 vCPUs (AMD EPYC, Intel Xeon).", "r²SCAN+rVV10 single point of a slab, in VASP, 2 runs (154 atoms): 5,000 to 5,013 s each on 32 vCPUs (AMD EPYC, Intel Xeon).", "PBEsol single point of a slab, in VASP, 2 runs (154 atoms): 2,879 to 4,095 s each on 32 vCPUs (AMD EPYC, Intel Xeon).", "RPBE single point of a slab, in VASP, 2 runs (154 atoms): 4,079 to 4,618 s each on 32 vCPUs (AMD EPYC)."]}